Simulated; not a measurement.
{"series": "The Σ83 (735)[11-2] symmetric tilt boundary in fluorite crystals", "what_changes": "the crystal", "about": "These values are gathered from the members' own records, and the series may have further members that aren't given here. A pair of members is compared in the methods that have both. The methods disagree on it if two put it in opposite orders, each by more than any stated margin, and it's otherwise too close to tell if one is within that margin. Signs are counted likewise. A percentage is null where the mean size is within the margin. Agreement between methods doesn't show that they're right.", "quantities": [{"quantity": "the boundary's energy, in J/m²", "methods_and_checks": ["DFT at 0 K in the DFT code, on the lowest form that a search with potentials found, but for any that was set aside. r²SCAN relaxed it, and PBEsol and RPBE are single points, scaled to their own bulk volumes. The boundary has the crystal's own composition. The parted faces keep the boundary's repeat, with no larger reconstruction, and may keep part of the boundary. A larger repeat or a further search may find a weaker cut. Our energies of conducting compounds' boundaries have no lab check, as we found no usable measurement."], "members": [{"member": "CoSi2", "note": "So one of another composition may be lower. The grains are distorted even in their middles (an atom's neighbours lie up to 0.17 Å from their places), so the two boundaries interact. ", "r²SCAN": 1.216, "PBEsol": 1.132, "RPBE": 0.979}, {"member": "NiSi2", "r²SCAN": 0.989, "PBEsol": 0.949, "RPBE": 0.827}], "agreement": {"margin": 0.02, "all methods": {"on_each_member's_sign": {"agree": 2, "disagree": 0}, "on_each_pair's_order": {"agree": 1, "disagree": 0}}, "PBEsol against r²SCAN": {"on_each_member's_sign": {"agree": 2, "disagree": 0}, "on_each_pair's_order": {"agree": 1, "disagree": 0}, "mean_difference": -0.062, "mean_absolute_difference_as_percent_of_the_mean_size": 5.6, "mean_absolute_difference_in_changes_between_members_as_percent_of_their_mean_size": 19.4}, "RPBE against r²SCAN": {"on_each_member's_sign": {"agree": 2, "disagree": 0}, "on_each_pair's_order": {"agree": 1, "disagree": 0}, "mean_difference": -0.2, "mean_absolute_difference_as_percent_of_the_mean_size": 18.1, "mean_absolute_difference_in_changes_between_members_as_percent_of_their_mean_size": 33.0}}}, {"quantity": "the work of separation, in J/m²", "methods_and_checks": ["DFT at 0 K in the DFT code, on the lowest form that a search with potentials found, but for any that was set aside. r²SCAN relaxed it, and PBEsol and RPBE are single points, scaled to their own bulk volumes. The boundary has the crystal's own composition. The parted faces keep the boundary's repeat, with no larger reconstruction, and may keep part of the boundary. A larger repeat or a further search may find a weaker cut. Our energies of conducting compounds' boundaries have no lab check, as we found no usable measurement."], "members": [{"member": "CoSi2", "note": "So one of another composition may be lower. The grains are distorted even in their middles (an atom's neighbours lie up to 0.17 Å from their places), so the two boundaries interact. ", "r²SCAN": 2.86, "PBEsol": 3.06, "RPBE": 2.25}, {"member": "NiSi2", "r²SCAN": 1.72, "PBEsol": 2.0, "RPBE": 1.32}], "agreement": {"margin": 0.04, "all methods": {"on_each_member's_sign": {"agree": 2, "disagree": 0}, "on_each_pair's_order": {"agree": 1, "disagree": 0}}, "PBEsol against r²SCAN": {"on_each_member's_sign": {"agree": 2, "disagree": 0}, "on_each_pair's_order": {"agree": 1, "disagree": 0}, "mean_difference": 0.24, "mean_absolute_difference_as_percent_of_the_mean_size": 10.5, "mean_absolute_difference_in_changes_between_members_as_percent_of_their_mean_size": 7.0}, "RPBE against r²SCAN": {"on_each_member's_sign": {"agree": 2, "disagree": 0}, "on_each_pair's_order": {"agree": 1, "disagree": 0}, "mean_difference": -0.505, "mean_absolute_difference_as_percent_of_the_mean_size": 22.1, "mean_absolute_difference_in_changes_between_members_as_percent_of_their_mean_size": 18.4}}}, {"quantity": "the excess volume, in Å³/Å²", "methods_and_checks": ["DFT at 0 K in the DFT code, on the lowest form that a search with potentials found, but for any that was set aside. r²SCAN relaxed it, and PBEsol and RPBE are single points, scaled to their own bulk volumes. The boundary has the crystal's own composition. The parted faces keep the boundary's repeat, with no larger reconstruction, and may keep part of the boundary. A larger repeat or a further search may find a weaker cut. Our energies of conducting compounds' boundaries have no lab check, as we found no usable measurement."], "members": [{"member": "CoSi2", "note": "So one of another composition may be lower. The grains are distorted even in their middles (an atom's neighbours lie up to 0.17 Å from their places), so the two boundaries interact. ", "r²SCAN": 0.11}, {"member": "NiSi2", "r²SCAN": 0.27}]}]}